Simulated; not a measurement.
{"formula": "Fr2PdTe2", "space_group": "Immm", "property": "effective masses", "method": {"name": "r²SCAN+rVV10 without spin–orbit coupling or phonons, as the bare bands' conductivity masses, averaged over each edge's carriers at 300 K", "program": "The DFT code and BoltzTraP2 26.3.1", "known_error": "In our tests against HSE06 with spin–orbit coupling, r²SCAN's mean masses were 8% off for the electrons of 12 semiconductors and 13% off for the holes of nine, which were mostly too light."}, "notes": ["A carrier's mass is the harmonic mean over directions.", "The distance to the next band is the least at one k-point, among the states within 0.1 eV of the edge.", "Spin–orbit coupling on its heavy atoms can change the masses markedly.", "Coordinates of k are in the reciprocal axes of the conventional cell.", "The remaining notes are on the crystal's structure and ground state.", "Nearly all the compounds of Fr from which the hull is built are copies of like elements' compounds, so a missing competing phase is likelier than usual.", "Without spin–orbit coupling, a narrow gap in r²SCAN+rVV10 of a compound of Sb, Te, Hg or Tl can be too wide as well as too narrow."], "values": {"electron_mass_mₑ": 0.7, "electron_masses_by_direction_mₑ": {"along a": 0.46, "along b": 0.63, "along c": 2.0}, "electron_density_of_states_mass_mₑ": 1.9, "effective_density_of_conduction_states_at_300_K_per_cm3": 6.8e+19, "conduction_bottom_at": "near k = (0.26, 0.51, 0)", "distance_to_the_next_conduction_band_eV": 1.98, "hole_mass_mₑ": 0.87, "hole_masses_by_direction_mₑ": {"along b": 0.44, "along a": 1.3, "along c": 2.6}, "hole_density_of_states_mass_mₑ": 1.4, "effective_density_of_valence_states_at_300_K_per_cm3": 4.2e+19, "valence_top_at": "near k = (0, 0, 0.11)", "distance_to_the_next_valence_band_eV": 0.05}, "structure": {"cell": {"a": 4.092, "b": 8.4, "c": 11.405}, "sites": [["Fr", "4i", 0, 0, 0.3044], ["Pd", "2b", 0, 0.5, 0.5], ["Te", "4g", 0, 0.2044, 0]], "relaxed_in": "r²SCAN+rVV10", "starting_structure": "a guess, made by putting other elements into another crystal's structure, with its cell estimated from like compounds, by learned potentials and a fit to DFT's volumes"}, "ground_state": {"method": "r²SCAN+rVV10", "program": "dft", "energy_above_hull_meV_per_atom": 0, "magnetic_order": "none"}, "run_times": {"this_property": ["r²SCAN+rVV10 single point with band energies, 2 runs (5 atoms, 135 k-points): 20 s (bands at 2 k-points) and 28 s (bands at 54 k-points) on 4 vCPUs (AMD EPYC).", "r²SCAN+rVV10 single point with band energies, 5 runs (5 atoms, 135 k-points): from 11 s (bands at 265 k-points) to 33 s (bands at 320 k-points) on 16 vCPUs, summing to 93 s.", "BoltzTraP2, band interpolation and Boltzmann transport (5 atoms, 3 bands, 820 irreducible k-points): 29 s on 4 vCPUs (AMD EPYC).", "Together these used 30 vCPU-minutes."]}}